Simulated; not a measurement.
{"film": "amorphous InGaZnO₄ of low density (4.75 g/cm³)", "defect": "one H in an oxygen vacancy", "series": "Single H atoms in oxygen vacancies in amorphous InGaZnO₄ of low density (4.75 g/cm³), from site to site", "method": "Plane-wave PAW DFT in our DFT code, at the one k-point (¼, ¼, ¼) and at the film's own fixed lattice. r²SCAN found the structures, with the middle of a smooth cutoff at 330 eV in the searches and then at 540 eV. HSE06, DD-PBE0 and HISS are single points at those structures, at 510 eV. DD-PBE0 has 1/ε∞ = 0.337 of exact exchange, by the film's calculated ε∞, and HISS is a double range-separated hybrid. An even number of electrons was relaxed without spin, and then tested for a lower magnetic state in r²SCAN, but in the hybrids only at saddles with a narrow gap. \"HSE06, relaxed\" is no single point, but has each structure converged again in HSE06. At each charge DFT relaxed starting structures about the site, and for a full shell that stayed there a learned potential proposed more. The lowest form at the site was taken, which needn't be the lowest in the cell. Where hops were searched, it then settled, step by step, into any lower minimum that it reaches with its electrons kept, either over less than 0.2 eV or, if that minimum is no hop away, by a way no higher than its lowest hop. Values are for the settled form unless they say otherwise. Only forms with the H on metal were searched, and a hydroxyl beside trapped electrons may lie lower. Further electrons count as the defect's if a metal within 4.2 Å of the H has a good share of them, so their trap may be a new bond beside it. Some starts at −1 moved metals or an O by 1 to 3 Å to make room for one, and how fast such a form arises is unknown. The learned potential followed up only the first round of those starts, and only where that gave a new or lower form. A hop moves an O or H by over 1.5 Å to another site, or changes what an H is bonded to. It keeps any trapped electrons at every minimum and saddle on its way, and in r²SCAN has a barrier back of at least 0.15 eV. Its barrier is r²SCAN's highest saddle over the start, with no zero-point energy or correction for images. Where it has several, those within 0.1 eV of that one were tested too, and some lower ones, as where its prefactor is large. Its rate adds the waiting time over any of them that lengthens the wait by a quarter or more in some method. An untested one may still be the slowest. A rate is along that one way, and counts no time in any minimum but the start. A hop's end may fall further. A single hop may be undone, so these aren't the activation energies of diffusion. Climbing-image nudged elastic bands (NEBs) ran towards the likeliest neighbouring minima. A saddle was sought at each hump, and any that converged was relaxed down both sides, until saddles, or NEBs with no hump, joined the two ends, or a few rounds had run. The lowest hops found are given, with each sort of end in turn. Rates are from harmonic transition-state theory with quantum modes and no thermal expansion, times Skodje and Truhlar's tunnelling factor for a parabolic barrier. A prefactor is one saddle's rate divided by exp(−barrier/kT), so it includes the zero-point energy, which the barrier leaves out. Every method's rate has r²SCAN's prefactor, in which any other mode within 15 cm⁻¹ of zero counts as 15. The modes are the whole cell's, at the lower cutoff. Structures and charges are r²SCAN's. In, Ga and Zn count as bonded to O within 2.65, 2.35 and 2.5 Å, and to H within 2.45, 2.2 and 2.25. A bond to O is broken or made if it passes that by 0.15 Å on both sides. Coordinates are in Å from the O, the vacant site, the H or the middle of two H.", "film's_making": "The film is modelled by 8 cubic, periodic and stoichiometric cells of 168 atoms, with no surface and no hydrogen of their own. A learned potential cooled each from a melt, at 10 K/ps from 1,900 to 700 K, in a swollen box that it then released, which left it less dense, with wider voids. r²SCAN relaxed the cells to zero pressure, though a cube keeps a shear stress of about 1 GPa, and aged them: it put a vacancy (neutral, and +2) or a proton at each O, or a hydride beside each metal atom, relaxed, undid that and relaxed again, and kept any form that was over 0.04 eV lower with no O–O or metal–metal bond. A wider search can still find lower ones. A sputtered or ALD film isn't made so, and its structure may differ.", "known_errors": "At 34 sites r²SCAN's search was repeated with twice the effort and another seed. Of their 50 lowest barriers, 37 stayed within 0.05 eV. The rest moved by a median of 24%, and three several-fold, mostly as the defect began in another form. At the full cutoff and with opposite finite differences, 12 hops' r²SCAN prefactors moved by 0.08 of a decade (root mean square; 20%), but the harmonic approximation itself wasn't tested. Converged again in cells eight times as large, in r²SCAN at the lower cutoff, 61 barriers moved by 0.10 eV (root mean square; 12% of their mean), and most where the defect rearranges the film widely. Nine more had saddles whose filled level lay over r²SCAN's conduction edge or within 0.3 eV of it, and at least four of those ionised. Even with their electrons kept at the defect, the nine fell by 25% on average (17% in HSE06 at those structures), and two by over 75%. At the same structures, 31 r²SCAN barriers differed in VASP by 0.05 eV (root mean square; 6%). Against the RPA at the same structures, 36 barriers of defects with H were on average 12% lower in r²SCAN, and 7 to 8% in HSE06 and DD-PBE0, while HISS's scattered by 12%. For 24 of bare vacancies, the root mean square difference was 5% in HSE06 and DD-PBE0, 10% in r²SCAN and 14% in HISS.", "lab_check": "We found no measured barrier or rate that is known to be this defect's, so these values are unchecked. Models of films' anneals and transistors' drift that were built on like calculations have missed their tests against measurements.", "cell": {"atoms": "In24 Ga24 Zn24 O96", "side_Å": 13.91, "film's_density_g/cm³": 4.75}, "site": "cell 2, site 127 (InGa2), an O that was chosen at random, apart from its cell's others", "charges": [{"charge": "+1", "start": {"vacant_O_site_in_the_perfect_film": {"its_metals_(and_how_many_O_each_has)": "Ga at 1.86 Å (4 O), Ga at 1.89 Å (4 O), In at 2.23 Å (5 O)", "Bader_charge_e": -1.32, "electron's_potential_energy_over_the_mean_at_O_eV": -0.29}, "hydrogen_is": "H on metal", "hydrogen": [{"nearest_O_Å": 2.864, "its_metals": "In at 1.80 Å (4 O)", "Bader_charge_e": -0.43}]}, "search": "70 relaxations at neighbouring places, 31 NEBs and 39 saddles", "ionising": "It can give electrons to the conduction band, as it becomes a hydroxyl. In r²SCAN the lowest such way found has its top 1.44 eV over the start. That is only an upper bound, and has no rate, since the band lies well over its true edge at this k-point.", "hops": [{"hop": "H moves among the metals", "saddles_on_the_way": 2, "H_moves_Å": [3.37], "film's_change": {"furthest_move": "Ga by 1.61 Å", "move_over_0.5_Å": "2 Ga, 4 O, 1 In and 2 Zn", "bonds_broken": "2 In–O, 2 Ga–O and 1 Zn–O", "bonds_made": "1 In–O, 1 Ga–O and 3 Zn–O"}, "saddle": {"its_unstable_mode_moves_most": "H", "hydrogen": [{"nearest_O_Å": 2.576, "its_metals": "Ga at 1.67 Å (3 O), In at 2.15 Å (4 O)", "Bader_charge_e": -0.44}], "atoms_within_3.5_Å_of_the_moving_H_xyz": "H 0.00 0.00 0.00; Ga 0.53 1.55 0.34; In 0.14 -1.86 -1.07; O 0.54 1.35 2.12; O 1.44 1.72 -1.32; O -0.44 -0.54 -2.52; O -0.89 -2.77 0.50; Ga 0.59 0.93 -2.84; O 2.03 -2.73 -0.61; O 0.30 3.43 0.39", "imaginary_wavenumber_cm⁻¹": 77}, "end": {"hydrogen_is": "H on metal", "hydrogen": [{"nearest_O_Å": 2.888, "its_metals": "Ga at 1.53 Å (3 O)", "Bader_charge_e": -0.32}]}, "end_over_the_start_eV": {"r²SCAN": -0.02, "HSE06": -0.1, "DD-PBE0": -0.12, "HISS": -0.17, "HSE06, relaxed": -0.11}, "barrier_eV": {"r²SCAN": 0.45, "HSE06": 0.39, "DD-PBE0": 0.38, "HISS": 0.34, "HSE06, relaxed": 0.39}, "barrier's_range_across_methods": {"eV": 0.11, "percent_of_their_mean": 27}, "zero-point_change_eV": 0.02, "rates": {"100 °C": {"prefactor_THz": 2.3, "log10_of_the_rate_per_second": {"r²SCAN": 6.3, "HSE06": 7.1, "DD-PBE0": 7.3, "HISS": 7.7, "HSE06, relaxed": 7.1}, "range_in_decades": 1.4, "H's_rate_over_D's": 1.0}, "250 °C": {"prefactor_THz": 2.8, "log10_of_the_rate_per_second": {"r²SCAN": 8.1, "HSE06": 8.7, "DD-PBE0": 8.8, "HISS": 9.1, "HSE06, relaxed": 8.7}, "range_in_decades": 1.0, "H's_rate_over_D's": 1.0}, "400 °C": {"prefactor_THz": 3.0, "log10_of_the_rate_per_second": {"r²SCAN": 9.1, "HSE06": 9.6, "DD-PBE0": 9.7, "HISS": 9.9, "HSE06, relaxed": 9.6}, "range_in_decades": 0.8, "H's_rate_over_D's": 1.0}}}, {"hop": "H moves among the metals", "saddles_on_the_way": 2, "H_moves_Å": [5.03], "film's_change": {"furthest_move": "Zn by 0.96 Å", "move_over_0.5_Å": "1 Zn and 1 O", "bonds_broken": "1 Ga–O and 1 Zn–O", "bonds_made": "1 Zn–O"}, "saddle": {"its_unstable_mode_moves_most": "H", "hydrogen": [{"nearest_O_Å": 2.934, "its_metals": "Zn at 1.54 Å (2 O)", "Bader_charge_e": -0.32}], "atoms_within_3.5_Å_of_the_moving_H_xyz": "H 0.00 0.00 0.00; Zn 0.64 -1.32 0.46; O 0.67 -2.68 -0.99; O 1.65 -1.29 2.13; O 2.28 1.92 0.85; Zn 2.46 0.46 2.01", "imaginary_wavenumber_cm⁻¹": 76}, "end": {"hydrogen_is": "H on metal", "hydrogen": [{"nearest_O_Å": 2.605, "its_metals": "Zn at 1.58 Å (2 O), Zn at 1.93 Å (4 O)", "Bader_charge_e": -0.38}]}, "end_over_the_start_eV": {"r²SCAN": 0.33, "HSE06": 0.26, "DD-PBE0": 0.25, "HISS": 0.21, "HSE06, relaxed": 0.25}, "barrier_eV": {"r²SCAN": 0.69, "HSE06": 0.57, "DD-PBE0": 0.57, "HISS": 0.52, "HSE06, relaxed": 0.56}, "barrier's_range_across_methods": {"eV": 0.17, "percent_of_their_mean": 29}, "zero-point_change_eV": 0.01, "rates": {"100 °C": {"prefactor_THz": 4.9, "log10_of_the_rate_per_second": {"r²SCAN": 3.3, "HSE06": 5.1, "DD-PBE0": 5.0, "HISS": 5.6, "HSE06, relaxed": 5.1}, "range_in_decades": 2.3, "H's_rate_over_D's": 1.0}, "250 °C": {"prefactor_THz": 6.3, "log10_of_the_rate_per_second": {"r²SCAN": 6.1, "HSE06": 7.4, "DD-PBE0": 7.3, "HISS": 7.8, "HSE06, relaxed": 7.4}, "range_in_decades": 1.7, "H's_rate_over_D's": 1.0}, "400 °C": {"prefactor_THz": 7.1, "log10_of_the_rate_per_second": {"r²SCAN": 7.6, "HSE06": 8.6, "DD-PBE0": 8.6, "HISS": 8.9, "HSE06, relaxed": 8.6}, "range_in_decades": 1.3, "H's_rate_over_D's": 1.0}}}, {"hop": "from H on metal to a hydroxyl", "saddles_on_the_way": 2, "H_moves_Å": [3.8], "film's_change": {"furthest_move": "O by 1.08 Å", "move_over_0.5_Å": "4 O, 1 In and 1 Zn", "bonds_broken": "2 In–O, 1 Ga–O and 1 Zn–O", "bonds_made": "1 Ga–O and 3 Zn–O"}, "saddle": {"its_unstable_mode_moves_most": "H", "hydrogen": [{"nearest_O_Å": 1.523, "its_metals": "In at 1.77 Å (4 O)", "Bader_charge_e": -0.01}], "atoms_within_3.5_Å_of_the_moving_H_xyz": "H 0.00 0.00 0.00; O -0.25 -0.01 -1.50; In 0.74 -1.59 0.21; Ga 0.94 1.33 -1.75; O 1.89 2.08 -0.27; O -0.47 -2.58 1.67; Ga 1.69 2.20 1.58; O 0.74 -2.84 -1.57; Zn -0.98 -0.98 -3.07", "imaginary_wavenumber_cm⁻¹": 1233}, "end": {"hydrogen_is": "a hydroxyl", "hydrogen": [{"nearest_O_Å": 0.968, "next_O_Å": 2.71, "between_those_O_Å": 2.77, "nearest_O's_metals": "Ga at 1.91 Å (4 O), Zn at 2.13 Å (4 O), In at 2.58 Å (4 O)", "Bader_charge_e": 0.58}], "trapped_electrons": {"of_the_highest_filled_level": "In with 4 O has 39% (and gains 0.92 e)"}}, "end_over_the_start_eV": {"r²SCAN": 0.23, "HSE06": 0.13, "DD-PBE0": 0.19, "HISS": 0.23, "HSE06, relaxed": 0.11}, "barrier_eV": {"r²SCAN": 1.9, "HSE06": 1.89, "DD-PBE0": 1.96, "HISS": 2.03, "HSE06, relaxed": 1.87}, "barrier's_range_across_methods": {"eV": 0.16, "percent_of_their_mean": 8}, "zero-point_change_eV": -0.02, "rates": {"100 °C": {"prefactor_THz": 560.0, "log10_of_the_rate_per_second": {"r²SCAN": -10.8, "HSE06": -10.7, "DD-PBE0": -11.7, "HISS": -12.7, "HSE06, relaxed": -10.6}, "range_in_decades": 2.1, "H's_rate_over_D's": 2.8}, "250 °C": {"prefactor_THz": 300.0, "log10_of_the_rate_per_second": {"r²SCAN": -3.8, "HSE06": -3.7, "DD-PBE0": -4.4, "HISS": -5.1, "HSE06, relaxed": -3.6}, "range_in_decades": 1.5, "H's_rate_over_D's": 1.8}, "400 °C": {"prefactor_THz": 250.0, "log10_of_the_rate_per_second": {"r²SCAN": 0.2, "HSE06": 0.3, "DD-PBE0": -0.3, "HISS": -0.8, "HSE06, relaxed": 0.4}, "range_in_decades": 1.2, "H's_rate_over_D's": 1.6}}}]}], "note_on_the_runs": "A run of rough relaxations has up to four, with the time of all and the steps of the longest.", "run_times": ["rough r²SCAN relaxations of a search, in our DFT code, 27 runs (168 atoms): 373 to 824 s each on 8 vCPUs (AMD EPYC, Intel Xeon).", "rough r²SCAN bands, with their saddles and descents, in our DFT code, 31 runs (168 atoms): 203 to 3,063 s each on 8 vCPUs (AMD EPYC, Intel Xeon).", "r²SCAN saddle search and single point, in our DFT code, 4 runs (168 atoms): 302 to 380 s each on 8 vCPUs (AMD EPYC).", "single points in HSE06, DD-PBE0, HISS, with the search for lower states, in our DFT code, 5 runs (168 atoms): 44 to 146 s each on one H200.", "HSE06 saddle search and single point, in our DFT code, 3 runs (168 atoms): 40 to 44 s each on one H200.", "r²SCAN relaxation and single point, in our DFT code, 3 runs (168 atoms): 247 to 292 s each on 8 vCPUs (AMD EPYC).", "HSE06 relaxation and single point, in our DFT code, 2 runs (168 atoms): 23 to 25 s each on one H200.", "the whole cell's rough r²SCAN force constants, by finite differences, in our DFT code, 4 runs (168 atoms): 204 to 233 s each on one H200.", "single points in HSE06, DD-PBE0, HISS, with the search for lower states, in our DFT code (168 atoms): 62 s on one H100.", "HSE06 relaxation and single point, in our DFT code (168 atoms): 29 s on one H100."]}